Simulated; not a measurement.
{"material": "Fddd TiGe₂(111) on P2₁/c BaO₂H₂(10-1)", "family": "metals on semiconductors and insulators", "design": {"substrate": "BaO2H2", "film": "TiGe2", "fit": 1}, "method": "One abrupt interface between two stoichiometric slabs in vacuum, at 0 K, with the film strained to the substrate. Indices are on the axes of each space group's standard setting. Each crystal was relaxed beforehand in r²SCAN+rVV10 in VASP. The learned potential PET-MAD ranked its faces and endings, and with D3 chose the arrangement, and but for magnetic metals and some other magnets set the film's thinning and inner displacements and each slab's far face, which DFT holds as they are. r²SCAN+rVV10 in our DFT code (PAW, 480 eV, dipole correction) relaxed up to 6 Å on each side of the interface, and the same atoms of each slab alone, for up to three pairs of endings. The values are those of the pair with the highest work of separation less the cost of its two cuts, which is the potential's less what the bare slabs gain in DFT. Band edges are those of the unstrained bulk crystals in HSE06, plus any spin–orbit shift from r²SCAN in VASP, lined up by the atoms' potentials in each slab's middle, and followed to the interface along any field there.", "check_against_measurements": {"summary": "The barriers were compared with published measurements on 249 pairs, whatever face was measured and with a pair's two barriers related by its measured gap, and were 0.45 eV off for electrons and 0.53 for holes (root mean square), with the largest misses on wide gaps. Their differences between two substrates under one metal beat predicting none, though for electrons only narrowly without the gaps of over 5 eV, but those between two metals on one substrate didn't: they were 0.44 eV off against 0.38, though 70% of those measured at 0.2 eV or more had the right sign. The works were compared with those of 62 pairs, mostly from liquid drops on ceramics or glass and then raised by 28% (the median by which the solid metals' calculated surface energies exceed their liquids' measured surface tensions), and were 0.76 J/m² too high on average, most of all on nitrides, SiC and diamond, and their differences were worse than predicting none (1.04 against 0.54 J/m²). The dipole is unchecked. Where two metals' barriers were calculated to differ by 0.65 eV or more, the measured difference was typically a third of that, so a ranking of metals is the calculation's, and may not hold in real contacts. The 25 electron barriers that were calculated at 0.6 eV or less, with 1.5 eV or more for holes, were 0.5 eV too low on average. About a fifth of the library was added after this comparison: most of its magnets, ordered alloys and semimetals, every crystal of over 24 atoms, and those with Pr, Nd or a noble gas. Eleven electron barriers with those metals, seven of them Cr's, were then 0.77 eV off, or 0.43 without Cr on BN, which was 2.2 eV too low. Three more were stopped unfinished.", "properties": {"electron barrier": {"bar": "missed, with an error in a change of substrate of 0.63 eV, against a bar of 0.40 and 1.31 for predicting no change", "least_change_taken_as_resolved": "0.65 eV"}, "hole barrier": {"bar": "missed, with an error in a change of substrate of 0.80 eV, against a bar of 0.40 and 1.71 for predicting no change", "least_change_taken_as_resolved": "0.8 eV"}}, "failed": {"a barrier's change between two metals on one substrate": "an error of 0.44 eV, against a bar of 0.40 and 0.38 for predicting no change", "work of separation": "an error in a change of 1.04 J/m², against a bar of 0.45 and 0.54 for predicting no change"}}, "known_limit": "Against measurements of liquid metals on crystals with a gap, this method's works of separation did worse than predicting no change. They are those of ideal, clean faces, and can be many times the measured ones, above all on diamond, SiC and nitrides.", "warnings": ["Only those faces of BaO₂H₂ that have small cells were tried, so it may have one of lower energy.", "Nothing tests how far the two crystals would react in time, or whether this interface could be grown. Other faces, endings or oxygen contents can give very different values."], "caution": "Some of these results are doubtful; see the notes after them.", "substrate": {"formula": "BaO2H2", "space_group": "P2_1/c", "lattice_lengths_A": [6.698, 7.79, 10.963], "face": "(10-1)", "cells_in_the_ending": 1, "outer_planes_before_relaxing": "H, O₂ at 0.5 Å, H at 0.8 Å, O₂H at 1.5 Å", "on_the_relaxed_bare_face": "each element's outermost atom lies at a depth of 0.0 Å for H, 0.9 Å for O and 2.1 Å for Ba", "hse06_gap_eV": 6.48, "r2scan_rvv10_gap_without_spin_orbit_coupling_eV": 5.38, "spin_orbit_coupling_included": true, "bare_ionisation_energy_eV": 6.25, "bare_electron_affinity_eV": -0.22}, "film": {"formula": "TiGe2", "space_group": "Fddd", "lattice_lengths_A": [5.016, 8.589, 8.74], "face": "(111)", "cells_in_the_ending": 1, "outer_planes_before_relaxing": "Ge, Ge at 1.0 Å, Ti at 1.3 Å, Ti at 2.3 Å", "on_the_relaxed_bare_face": "each element's outermost atom lies at a depth of 0.0 Å for Ge and 1.1 Å for Ti", "note": "The lattice lengths are the unstrained crystal's, and the bare levels the strained film's.", "bare_work_function_eV": 4.44}, "fit": "6 cells of TiGe₂(111) on 2 of BaO₂H₂(10-1), with [2-1-1] along [010], in 144.6 Å² and 348 atoms; the film is strained by +1.1% and −1.8% in the plane and +0.5% along its normal", "values": {"electron_barrier_eV": 2.66, "hole_barrier_eV": 3.82, "work_of_separation_J_per_m2": 0.53, "shortest_distance_across_A": 1.76, "interface_dipole_eV": 2.01}, "standard_errors": {}, "definitions": {"electron_barrier_eV": "The substrate's conduction edge less the Fermi level.", "hole_barrier_eV": "The Fermi level less the substrate's valence edge.", "work_of_separation_J_per_m2": "The energy to part the interface into two relaxed slabs, with the film still strained.", "shortest_distance_across_A": "The shortest distance between an atom of the substrate and one of the film.", "interface_dipole_eV": "How far joining raises the film's levels against the substrate's, from where a common vacuum level puts them."}, "search": ["the learned potential PET-MAD, with D3's dispersion, relaxed 32 placings, and has a work of separation of 0.57 J/m² for this one", "BaO₂H₂ ends, before relaxing and in one cell of its face, in H, O₂ at 0.5 Å, H at 0.8 Å, O₂H at 1.5 Å", "TiGe₂ ends, before relaxing and in one cell of its face, in Ge, Ge at 1.0 Å, Ti at 1.3 Å, Ti at 2.3 Å"], "other_endings": [], "bonding": "shortest distance across 1.76 Å (Ti–O, the film's atom first); contacts within 1.17 times their covalent radii and 0.7 Å of both atoms' shortest: Ti–O 0.7 per nm² at 1.76 Å, Ge–O 1.4 per nm² at 1.98–2.14 Å, Ge–Ba 3.5 per nm² at 3.40–3.75 Å, Ti–Ba 0.7 per nm² at 4.20 Å", "structure": {"cell_A": [[7.79, 0.0, 0.0], [0.0, 18.561, 0.0], [0.0, 0.0, 46.08]], "symbols": "H O O H O O H H Ba Ba Ba Ba H H O O H H O O O O H H O O H H Ba Ba Ba Ba H H O O H H O O O O H H O O H H Ba Ba Ba Ba H H O O H H O O O O H H O O H H Ba Ba Ba Ba H H O O H H O O O O H H O O H H Ba Ba Ba Ba H H O O H H O O O O H H O O H H Ba Ba Ba Ba H H O O H O O H H O O H O O H H Ba Ba Ba Ba H H O O H H O O O O H H O O H H Ba Ba Ba Ba H H O O H H O O O O H H O O H H Ba Ba Ba Ba H H O O H H O O O O H H O O H H Ba Ba Ba Ba H H O O H H O O O O H H O O H H Ba Ba Ba Ba H H O O H H O O O O H H O O H H Ba Ba Ba Ba H H O O H O O H Ge Ge Ti Ti Ge Ge Ge Ge Ti Ti Ge Ge Ge Ge Ti Ti Ge Ge Ge Ge Ti Ti Ge Ge Ge Ge Ti Ti Ge Ge Ge Ge Ti Ti Ge Ge Ge Ge Ti Ti Ge Ge Ge Ge Ti Ti Ge Ge Ge Ge Ti Ti Ge Ge Ge Ge Ti Ti Ge Ge Ge Ge Ti Ti Ge Ge Ge Ge Ti Ti Ge Ge Ge Ge Ti Ti Ge Ge Ge Ge Ti Ti Ge Ge Ge Ge Ti Ti Ge Ge Ge Ge Ti Ti Ge Ge Ge Ge Ti Ti Ge Ge Ge Ge Ti Ti Ge Ge", "substrate_atoms": 240, "positions_from_the_learned_potential_A": [[6.16, 3.98, 6.57], [6.84, 9.37, 7.91], [6.08, 4.12, 7.52], [6.36, 9.1, 7.12], [2.83, 3.86, 8.35], [3.74, 8.61, 8.4], [7.54, 1.58, 8.7], [6.69, 7.67, 8.81], [4.4, 5.91, 8.67], [4.9, 1.98, 8.81], [1.29, 8.77, 9.16], [0.38, 4.59, 9.07], [2.71, 3.31, 9.14], [4.21, 8.67, 9.25], [7.78, 2.01, 9.54], [6.9, 6.91, 9.39], [1.74, 2.05, 10.17], [6.01, 8.99, 10.07], [2.31, 6.3, 10.3], [2.64, 2.03, 10.54], [5.16, 4.19, 10.63], [5.47, 0.01, 10.81], [1.82, 6.82, 10.96], [6.05, 4.3, 11.01], [1.04, 8.68, 11.71], [0.08, 4.43, 11.75], [3.61, 6.84, 11.8], [5.04, 3.06, 12.05], [7.37, 1.65, 12.13], [6.63, 7.0, 12.17], [2.77, 4.28, 12.25], [3.5, 0.37, 12.5], [1.11, 8.18, 12.56], [7.54, 4.49, 12.66], [3.93, 6.86, 12.72], [4.96, 2.62, 12.92], [2.15, 6.96, 13.51], [5.74, 4.3, 13.57], [1.57, 2.0, 13.77], [1.25, 7.12, 13.88], [6.54, 9.11, 14.01], [6.22, 4.95, 14.12], [2.05, 2.65, 14.32], [5.64, 9.27, 14.37], [2.83, 4.33, 14.96], [3.85, 0.05, 15.13], [0.31, 2.49, 15.19], [6.64, 8.03, 15.4], [4.29, 6.56, 15.4], [5.03, 2.64, 15.6], [1.13, 9.24, 15.63], [0.39, 5.32, 15.82], [2.74, 3.85, 15.82], [4.21, 0.11, 16.04], [7.74, 2.55, 16.09], [6.72, 7.55, 16.26], [1.75, 2.61, 16.85], [5.94, 9.23, 16.9], [2.32, 6.93, 17.1], [2.64, 2.77, 17.22], [5.15, 4.76, 17.34], [5.47, 0.6, 17.46], [1.85, 7.58, 17.66], [6.04, 4.92, 17.71], [1.07, 9.26, 18.3], [0.05, 4.98, 18.47], [3.58, 7.42, 18.52], [5.05, 3.68, 18.74], [7.4, 2.21, 18.74], [6.66, 7.57, 18.93], [2.77, 4.89, 18.96], [3.5, 0.97, 19.16], [1.15, 8.78, 19.16], [7.48, 5.04, 19.37], [3.94, 7.48, 19.43], [4.96, 3.2, 19.6], [2.15, 7.54, 20.19], [5.74, 4.88, 20.24], [1.57, 2.58, 20.44], [1.25, 7.7, 20.55], [6.54, 0.41, 20.68], [6.22, 5.53, 20.79], [2.05, 3.23, 20.99], [5.64, 0.57, 21.05], [2.84, 4.92, 21.65], [3.86, 0.67, 21.84], [0.27, 3.08, 21.91], [6.63, 8.57, 22.08], [4.27, 7.13, 22.07], [5.03, 3.23, 22.28], [1.16, 0.58, 22.31], [0.4, 5.89, 22.45], [2.76, 4.44, 22.51], [4.16, 0.68, 22.76], [7.72, 3.12, 22.83], [6.7, 8.07, 22.92], [1.75, 3.2, 23.55], [5.94, 0.61, 23.72], [2.22, 7.53, 23.69], [2.67, 3.33, 23.85], [5.09, 5.3, 24.17], [5.5, 1.25, 24.3], [1.71, 7.99, 24.37], [6.01, 5.48, 24.45], [0.91, 0.52, 25.1], [7.72, 5.63, 25.15], [3.54, 8.06, 24.98], [5.06, 4.51, 25.86], [7.31, 2.9, 25.46], [6.52, 8.12, 25.58], [2.73, 5.58, 25.67], [3.4, 1.65, 25.83], [1.28, 0.17, 25.93], [7.71, 5.62, 26.12], [3.97, 8.14, 25.85], [4.94, 3.82, 26.56], [2.27, 8.03, 26.95], [1.67, 3.37, 26.7], [1.32, 7.81, 26.83], [1.7, 3.41, 27.66], [6.16, 13.26, 6.57], [6.84, 0.09, 7.91], [6.08, 13.4, 7.52], [6.36, 18.38, 7.12], [2.83, 13.14, 8.35], [3.74, 17.9, 8.4], [7.54, 10.86, 8.7], [6.69, 16.95, 8.81], [4.4, 15.19, 8.67], [4.9, 11.26, 8.81], [1.29, 18.05, 9.16], [0.38, 13.87, 9.07], [2.71, 12.59, 9.14], [4.21, 17.95, 9.25], [7.78, 11.29, 9.54], [6.9, 16.19, 9.39], [1.74, 11.33, 10.17], [6.01, 18.27, 10.07], [2.31, 15.58, 10.3], [2.64, 11.31, 10.54], [5.16, 13.47, 10.63], [5.47, 9.29, 10.81], [1.82, 16.1, 10.96], [6.05, 13.58, 11.01], [1.04, 17.96, 11.71], [0.08, 13.71, 11.75], [3.61, 16.12, 11.8], [5.04, 12.34, 12.05], [7.37, 10.93, 12.13], [6.63, 16.28, 12.17], [2.77, 13.56, 12.25], [3.5, 9.65, 12.5], [1.11, 17.46, 12.56], [7.54, 13.77, 12.66], [3.93, 16.14, 12.72], [4.96, 11.9, 12.92], [2.15, 16.24, 13.51], [5.74, 13.58, 13.57], [1.57, 11.28, 13.77], [1.25, 16.4, 13.88], [6.54, 18.39, 14.01], [6.22, 14.23, 14.12], [2.05, 11.93, 14.32], [5.64, 18.55, 14.37], [2.83, 13.61, 14.96], [3.85, 9.33, 15.13], [0.31, 11.77, 15.19], [6.64, 17.31, 15.4], [4.29, 15.84, 15.4], [5.03, 11.92, 15.6], [1.13, 18.52, 15.63], [0.39, 14.6, 15.82], [2.74, 13.13, 15.82], [4.21, 9.39, 16.04], [7.74, 11.83, 16.09], [6.72, 16.83, 16.26], [1.75, 11.89, 16.85], [5.94, 18.51, 16.9], [2.32, 16.21, 17.1], [2.64, 12.05, 17.22], [5.15, 14.04, 17.34], [5.47, 9.88, 17.46], [1.85, 16.86, 17.66], [6.04, 14.2, 17.71], [1.07, 18.55, 18.3], [0.05, 14.26, 18.47], [3.58, 16.71, 18.52], [5.05, 12.96, 18.74], [7.4, 11.49, 18.74], [6.66, 16.85, 18.93], [2.77, 14.17, 18.96], [3.5, 10.25, 19.16], [1.15, 18.06, 19.16], [7.48, 14.32, 19.37], [3.94, 16.76, 19.43], [4.96, 12.48, 19.6], [2.15, 16.82, 20.19], [5.74, 14.16, 20.24], [1.57, 11.86, 20.44], [1.25, 16.98, 20.55], [6.54, 9.7, 20.68], [6.22, 14.81, 20.79], [2.05, 12.51, 20.99], [5.64, 9.86, 21.05], [2.85, 14.28, 21.64], [3.84, 9.91, 21.82], [0.31, 12.38, 21.87], [6.66, 17.94, 22.18], [4.34, 16.46, 22.02], [5.06, 12.5, 22.23], [1.12, 9.81, 22.3], [0.4, 15.21, 22.47], [2.78, 13.73, 22.46], [4.2, 9.96, 22.72], [7.75, 12.46, 22.78], [6.76, 17.46, 23.03], [1.75, 12.51, 23.43], [5.99, 9.83, 23.56], [2.38, 16.91, 23.78], [2.67, 12.61, 23.75], [5.27, 14.7, 23.88], [5.56, 10.46, 24.16], [1.77, 17.41, 24.35], [6.06, 14.86, 24.42], [0.84, 9.88, 25.04], [0.11, 15.05, 25.27], [3.54, 17.25, 24.8], [5.08, 13.43, 25.13], [7.38, 12.18, 25.39], [6.74, 17.42, 25.71], [2.97, 14.7, 25.54], [3.41, 10.83, 25.66], [1.09, 9.32, 25.8], [0.1, 14.84, 26.22], [4.14, 17.33, 25.62], [4.93, 12.9, 25.94], [3.45, 17.5, 26.37], [1.78, 12.73, 26.69], [2.32, 17.91, 27.19], [2.19, 12.85, 27.56], [5.27, 0.94, 39.51], [5.43, 3.52, 38.88], [3.13, 2.36, 38.45], [3.9, 17.76, 37.57], [5.44, 1.3, 37.06], [2.35, 1.23, 36.26], [3.87, 3.35, 35.91], [4.68, 0.19, 34.89], [6.22, 2.29, 34.6], [3.16, 2.24, 33.61], [4.71, 4.31, 33.31], [5.48, 1.21, 32.3], [3.12, 0.18, 31.8], [3.86, 3.24, 31.09], [1.53, 2.21, 30.67], [6.16, 2.37, 29.83], [3.89, 1.26, 29.33], [4.35, 3.89, 28.51], [5.27, 7.13, 39.51], [5.43, 9.7, 38.88], [3.13, 8.55, 38.45], [3.9, 5.39, 37.57], [5.44, 7.49, 37.06], [2.35, 7.41, 36.26], [3.87, 9.53, 35.91], [4.68, 6.38, 34.89], [6.22, 8.47, 34.6], [3.18, 8.44, 33.62], [4.76, 10.5, 33.33], [5.59, 7.38, 32.32], [3.21, 6.44, 31.9], [4.01, 9.39, 31.18], [1.64, 8.42, 30.68], [6.35, 8.32, 29.76], [4.13, 7.08, 29.19], [4.19, 9.7, 28.78], [1.37, 4.04, 39.51], [1.54, 6.61, 38.88], [7.03, 5.45, 38.45], [0.0, 2.3, 37.57], [1.54, 4.4, 37.06], [6.25, 4.32, 36.26], [7.76, 6.44, 35.91], [0.78, 3.29, 34.89], [2.32, 5.38, 34.6], [7.06, 5.36, 33.64], [0.85, 7.38, 33.29], [1.65, 4.32, 32.31], [7.08, 3.31, 32.02], [0.05, 6.35, 31.05], [5.52, 5.27, 30.76], [2.4, 5.33, 29.74], [0.07, 4.24, 29.45], [0.57, 7.0, 28.47], [5.27, 13.32, 39.51], [5.43, 15.89, 38.88], [3.13, 14.73, 38.45], [3.9, 11.58, 37.57], [5.44, 13.68, 37.06], [2.35, 13.6, 36.26], [3.87, 15.72, 35.91], [4.68, 12.57, 34.89], [6.22, 14.66, 34.6], [3.2, 14.62, 33.63], [4.73, 16.71, 33.31], [5.57, 13.6, 32.32], [3.21, 12.6, 31.95], [4.01, 15.48, 31.2], [1.61, 14.58, 30.63], [6.28, 14.55, 29.81], [4.0, 13.31, 29.29], [4.05, 15.85, 28.79], [1.37, 10.22, 39.51], [1.54, 12.8, 38.88], [7.03, 11.64, 38.45], [0.0, 8.48, 37.57], [1.54, 10.59, 37.06], [6.25, 10.51, 36.26], [7.76, 12.63, 35.91], [0.78, 9.47, 34.89], [2.32, 11.57, 34.6], [7.08, 11.53, 33.62], [0.85, 13.6, 33.34], [1.69, 10.47, 32.34], [7.1, 9.51, 31.92], [0.1, 12.46, 31.23], [5.53, 11.51, 30.68], [2.39, 11.41, 29.84], [0.13, 10.23, 29.21], [0.15, 12.78, 28.82], [1.37, 16.41, 39.51], [1.54, 0.42, 38.88], [7.03, 17.83, 38.45], [0.0, 14.67, 37.57], [1.54, 16.77, 37.06], [6.25, 16.7, 36.26], [7.76, 0.25, 35.91], [0.78, 15.66, 34.89], [2.32, 17.75, 34.6], [7.06, 17.73, 33.61], [0.82, 1.21, 33.27], [1.7, 16.61, 32.33], [7.11, 15.75, 31.9], [7.78, 0.13, 31.05], [5.43, 17.7, 30.59], [2.23, 17.89, 28.93], [7.78, 16.53, 29.24], [7.78, 0.81, 28.65]], "relaxed_positions_A": [[6.16, 3.98, 6.57], [6.84, 9.37, 7.91], [6.08, 4.12, 7.52], [6.36, 9.1, 7.12], [2.83, 3.86, 8.35], [3.74, 8.61, 8.4], [7.54, 1.58, 8.7], [6.69, 7.67, 8.81], [4.4, 5.91, 8.67], [4.9, 1.98, 8.81], [1.29, 8.77, 9.16], [0.38, 4.59, 9.07], [2.71, 3.31, 9.14], [4.21, 8.67, 9.25], [7.78, 2.01, 9.54], [6.9, 6.91, 9.39], [1.74, 2.05, 10.17], [6.01, 8.99, 10.07], [2.31, 6.3, 10.3], [2.64, 2.03, 10.54], [5.16, 4.19, 10.63], [5.47, 0.01, 10.81], [1.82, 6.82, 10.96], [6.05, 4.3, 11.01], [1.04, 8.68, 11.71], [0.08, 4.43, 11.75], [3.61, 6.84, 11.8], [5.04, 3.06, 12.05], [7.37, 1.65, 12.13], [6.63, 7.0, 12.17], [2.77, 4.28, 12.25], [3.5, 0.37, 12.5], [1.11, 8.18, 12.56], [7.54, 4.49, 12.66], [3.93, 6.86, 12.72], [4.96, 2.62, 12.92], [2.15, 6.96, 13.51], [5.74, 4.3, 13.57], [1.57, 2.0, 13.77], [1.25, 7.12, 13.88], [6.54, 9.11, 14.01], [6.22, 4.95, 14.12], [2.05, 2.65, 14.32], [5.64, 9.27, 14.37], [2.83, 4.33, 14.96], [3.85, 0.05, 15.13], [0.31, 2.49, 15.19], [6.64, 8.03, 15.4], [4.29, 6.56, 15.4], [5.03, 2.64, 15.6], [1.13, 9.24, 15.63], [0.39, 5.32, 15.82], [2.74, 3.85, 15.82], [4.21, 0.11, 16.04], [7.74, 2.55, 16.09], [6.72, 7.55, 16.26], [1.75, 2.61, 16.85], [5.94, 9.23, 16.9], [2.32, 6.93, 17.1], [2.64, 2.77, 17.22], [5.15, 4.76, 17.34], [5.47, 0.6, 17.46], [1.85, 7.58, 17.66], [6.04, 4.92, 17.71], [1.07, 9.26, 18.3], [0.05, 4.98, 18.47], [3.58, 7.42, 18.52], [5.05, 3.68, 18.74], [7.4, 2.21, 18.74], [6.66, 7.57, 18.93], [2.77, 4.89, 18.96], [3.5, 0.97, 19.16], [1.15, 8.78, 19.16], [7.48, 5.04, 19.37], [3.94, 7.48, 19.43], [4.96, 3.2, 19.6], [2.15, 7.54, 20.19], [5.74, 4.88, 20.24], [1.57, 2.58, 20.44], [1.25, 7.7, 20.55], [6.54, 0.41, 20.68], [6.22, 5.53, 20.79], [2.05, 3.23, 20.99], [5.64, 0.57, 21.05], [2.83, 4.92, 21.63], [3.87, 0.65, 21.83], [0.29, 3.09, 21.91], [6.61, 8.57, 22.09], [4.27, 7.13, 22.09], [5.02, 3.23, 22.31], [1.13, 0.57, 22.32], [0.38, 5.89, 22.48], [2.74, 4.42, 22.48], [4.2, 0.68, 22.75], [7.73, 3.13, 22.82], [6.7, 8.08, 22.94], [1.75, 3.18, 23.54], [5.95, 0.56, 23.75], [2.2, 7.51, 23.66], [2.68, 3.29, 23.83], [5.1, 5.35, 24.1], [5.52, 1.25, 24.29], [1.7, 7.99, 24.34], [6.01, 5.47, 24.43], [0.95, 0.48, 25.06], [7.72, 5.59, 25.14], [3.51, 8.05, 24.95], [5.11, 4.49, 25.84], [7.35, 2.87, 25.48], [6.52, 8.07, 25.62], [2.77, 5.55, 25.66], [3.44, 1.63, 25.85], [1.35, 0.11, 25.88], [7.75, 5.59, 26.11], [3.96, 8.1, 25.81], [4.98, 3.78, 26.5], [2.26, 7.98, 26.95], [1.72, 3.36, 26.68], [1.33, 7.71, 26.83], [1.77, 3.39, 27.64], [6.16, 13.26, 6.57], [6.84, 0.09, 7.91], [6.08, 13.4, 7.52], [6.36, 18.38, 7.12], [2.83, 13.14, 8.35], [3.74, 17.9, 8.4], [7.54, 10.86, 8.7], [6.69, 16.95, 8.81], [4.4, 15.19, 8.67], [4.9, 11.26, 8.81], [1.29, 18.05, 9.16], [0.38, 13.87, 9.07], [2.71, 12.59, 9.14], [4.21, 17.95, 9.25], [7.78, 11.29, 9.54], [6.9, 16.19, 9.39], [1.74, 11.33, 10.17], [6.01, 18.27, 10.07], [2.31, 15.58, 10.3], [2.64, 11.31, 10.54], [5.16, 13.47, 10.63], [5.47, 9.29, 10.81], [1.82, 16.1, 10.96], [6.05, 13.58, 11.01], [1.04, 17.96, 11.71], [0.08, 13.71, 11.75], [3.61, 16.12, 11.8], [5.04, 12.34, 12.05], [7.37, 10.93, 12.13], [6.63, 16.28, 12.17], [2.77, 13.56, 12.25], [3.5, 9.65, 12.5], [1.11, 17.46, 12.56], [7.54, 13.77, 12.66], [3.93, 16.14, 12.72], [4.96, 11.9, 12.92], [2.15, 16.24, 13.51], [5.74, 13.58, 13.57], [1.57, 11.28, 13.77], [1.25, 16.4, 13.88], [6.54, 18.39, 14.01], [6.22, 14.23, 14.12], [2.05, 11.93, 14.32], [5.64, 18.55, 14.37], [2.83, 13.61, 14.96], [3.85, 9.33, 15.13], [0.31, 11.77, 15.19], [6.64, 17.31, 15.4], [4.29, 15.84, 15.4], [5.03, 11.92, 15.6], [1.13, 18.52, 15.63], [0.39, 14.6, 15.82], [2.74, 13.13, 15.82], [4.21, 9.39, 16.04], [7.74, 11.83, 16.09], [6.72, 16.83, 16.26], [1.75, 11.89, 16.85], [5.94, 18.51, 16.9], [2.32, 16.21, 17.1], [2.64, 12.05, 17.22], [5.15, 14.04, 17.34], [5.47, 9.88, 17.46], [1.85, 16.86, 17.66], [6.04, 14.2, 17.71], [1.07, 18.55, 18.3], [0.05, 14.26, 18.47], [3.58, 16.71, 18.52], [5.05, 12.96, 18.74], [7.4, 11.49, 18.74], [6.66, 16.85, 18.93], [2.77, 14.17, 18.96], [3.5, 10.25, 19.16], [1.15, 18.06, 19.16], [7.48, 14.32, 19.37], [3.94, 16.76, 19.43], [4.96, 12.48, 19.6], [2.15, 16.82, 20.19], [5.74, 14.16, 20.24], [1.57, 11.86, 20.44], [1.25, 16.98, 20.55], [6.54, 9.7, 20.68], [6.22, 14.81, 20.79], [2.05, 12.51, 20.99], [5.64, 9.86, 21.05], [2.83, 14.27, 21.61], [3.84, 9.9, 21.82], [0.3, 12.38, 21.87], [6.64, 17.93, 22.2], [4.33, 16.44, 22.04], [5.02, 12.5, 22.28], [1.1, 9.8, 22.32], [0.38, 15.2, 22.51], [2.74, 13.74, 22.44], [4.24, 9.94, 22.71], [7.73, 12.45, 22.77], [6.75, 17.45, 23.05], [1.71, 12.51, 23.43], [5.99, 9.77, 23.6], [2.34, 16.84, 23.76], [2.63, 12.63, 23.75], [5.28, 14.72, 23.87], [5.55, 10.44, 24.15], [1.78, 17.4, 24.33], [6.07, 14.87, 24.41], [0.86, 9.82, 25.03], [0.09, 15.0, 25.26], [3.57, 17.21, 24.77], [5.1, 13.48, 25.11], [7.37, 12.13, 25.41], [6.78, 17.38, 25.74], [2.95, 14.69, 25.61], [3.4, 10.82, 25.68], [1.11, 9.25, 25.78], [0.03, 14.79, 26.2], [4.17, 17.29, 25.58], [4.91, 12.89, 25.87], [3.49, 17.49, 26.33], [1.75, 12.69, 26.67], [2.39, 17.9, 27.13], [2.22, 12.73, 27.53], [5.38, 1.0, 39.56], [5.55, 3.57, 38.93], [3.25, 2.42, 38.5], [4.02, 17.82, 37.62], [5.56, 1.36, 37.11], [2.47, 1.28, 36.31], [3.99, 3.4, 35.96], [4.8, 0.25, 34.94], [6.34, 2.34, 34.66], [3.27, 2.29, 33.65], [4.82, 4.35, 33.35], [5.61, 1.26, 32.33], [3.25, 0.24, 31.85], [3.99, 3.29, 31.12], [1.66, 2.27, 30.7], [6.26, 2.4, 29.83], [3.98, 1.26, 29.38], [4.37, 3.9, 28.55], [5.38, 7.19, 39.56], [5.55, 9.76, 38.93], [3.25, 8.6, 38.5], [4.02, 5.45, 37.62], [5.56, 7.55, 37.11], [2.47, 7.47, 36.31], [3.99, 9.59, 35.96], [4.8, 6.44, 34.94], [6.34, 8.53, 34.66], [3.28, 8.47, 33.67], [4.85, 10.55, 33.37], [5.66, 7.44, 32.37], [3.3, 6.45, 31.99], [4.08, 9.45, 31.2], [1.74, 8.45, 30.71], [6.4, 8.39, 29.8], [4.16, 7.15, 29.31], [4.27, 9.77, 28.79], [1.49, 4.09, 39.56], [1.66, 6.67, 38.93], [7.14, 5.51, 38.5], [0.12, 2.35, 37.62], [1.66, 4.45, 37.11], [6.37, 4.38, 36.31], [7.88, 6.5, 35.96], [0.9, 3.34, 34.94], [2.44, 5.44, 34.66], [7.17, 5.38, 33.67], [0.94, 7.44, 33.34], [1.73, 4.37, 32.36], [7.19, 3.35, 32.01], [0.14, 6.39, 31.1], [5.62, 5.33, 30.79], [2.48, 5.35, 29.8], [0.12, 4.33, 29.39], [0.56, 7.02, 28.52], [5.38, 13.37, 39.56], [5.55, 15.95, 38.93], [3.25, 14.79, 38.5], [4.02, 11.63, 37.62], [5.56, 13.74, 37.11], [2.47, 13.66, 36.31], [3.99, 15.78, 35.96], [4.8, 12.62, 34.94], [6.34, 14.72, 34.66], [3.3, 14.67, 33.67], [4.84, 16.78, 33.38], [5.64, 13.65, 32.35], [3.3, 12.64, 31.98], [4.09, 15.6, 31.28], [1.72, 14.64, 30.69], [6.36, 14.6, 29.82], [4.1, 13.29, 29.26], [4.07, 15.83, 28.88], [1.49, 10.28, 39.56], [1.66, 12.85, 38.93], [7.14, 11.7, 38.5], [0.12, 8.54, 37.62], [1.66, 10.64, 37.11], [6.37, 10.56, 36.31], [7.88, 12.68, 35.96], [0.9, 9.53, 34.94], [2.44, 11.62, 34.66], [7.19, 11.57, 33.67], [0.95, 13.67, 33.36], [1.75, 10.52, 32.37], [7.2, 9.54, 31.97], [0.2, 12.52, 31.23], [5.64, 11.55, 30.75], [2.47, 11.45, 29.88], [0.21, 10.28, 29.21], [0.18, 12.82, 28.81], [1.49, 16.47, 39.56], [1.66, 0.48, 38.93], [7.14, 17.88, 38.5], [0.12, 14.73, 37.62], [1.66, 16.83, 37.11], [6.37, 16.75, 36.31], [7.88, 0.31, 35.96], [0.9, 15.72, 34.94], [2.44, 17.81, 34.66], [7.18, 17.78, 33.63], [0.92, 1.29, 33.34], [1.76, 16.7, 32.38], [7.21, 15.74, 31.95], [7.94, 0.14, 31.09], [5.57, 17.72, 30.67], [2.33, 17.88, 28.89], [7.84, 16.59, 29.25], [7.86, 0.78, 28.68]], "largest_force_eV_per_A": 0.169}, "notes_on_the_results": {"warnings": ["The joined cell has rearranged, moving an atom of H in BaO₂H₂ by 1.4 Å and an atom of Ge in TiGe₂ by 1.2 Å, and another search could end elsewhere.", "The crystals have begun to react or mix, and the values include that. These atoms have lost at least half of their shortest bonds to their own crystal, and are bonded to the other: 1 O of BaO₂H₂ (from H to Ti)."]}, "run_times": ["structure search with the learned potential PET-MAD and D3 (348 atoms): 1,418 s on 16 vCPUs (AMD EPYC).", "r²SCAN+rVV10 potentials and edges of a bulk crystal in our DFT code (40 atoms): 20 s on 16 vCPUs (AMD EPYC).", "HSE06 band edges of a bulk crystal in our DFT code (40 atoms): 34 s on 60 vCPUs (Intel Xeon).", "r²SCAN+rVV10 relaxation of a slab in our DFT code, 3 runs (108 to 348 atoms): 112 to 3,324 s each on 16 vCPUs (AMD EPYC).", "r²SCAN+rVV10 single point of a slab in our DFT code (348 atoms): 603 s on 60 vCPUs (Intel Xeon).", "r²SCAN+rVV10 single point of a slab in our DFT code, 2 runs (108 to 240 atoms): 72 to 533 s each on 16 vCPUs (AMD EPYC, Intel Xeon)."]}